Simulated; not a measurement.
{"material": "I4/m Ta₄N₅(100) on C2/m Zn₂V₂O₇(111)", "family": "metals on semiconductors and insulators", "design": {"substrate": "Zn2V2O7", "film": "Ta4N5", "fit": 1}, "method": "One abrupt interface between two stoichiometric slabs in vacuum, at 0 K, with the film strained to the substrate. Indices are on the axes of each space group's standard setting. Each crystal was relaxed beforehand in r²SCAN+rVV10 in VASP. The learned potential PET-MAD ranked its faces and endings, and with D3 chose the arrangement, and but for magnetic metals and some other magnets set the film's thinning and inner displacements and each slab's far face, which DFT holds as they are. r²SCAN+rVV10 in our DFT code (PAW, 480 eV, dipole correction) relaxed up to 6 Å on each side of the interface, and the same atoms of each slab alone, for up to three pairs of endings. The values are those of the pair with the highest work of separation less the cost of its two cuts, which is the potential's less what the bare slabs gain in DFT. Band edges are those of the unstrained bulk crystals in HSE06, plus any spin–orbit shift from r²SCAN in VASP, lined up by the atoms' potentials in each slab's middle, and followed to the interface along any field there.", "check_against_measurements": {"summary": "The barriers were compared with published measurements on 249 pairs, whatever face was measured and with a pair's two barriers related by its measured gap, and were 0.45 eV off for electrons and 0.53 for holes (root mean square), with the largest misses on wide gaps. Their differences between two substrates under one metal beat predicting none, though for electrons only narrowly without the gaps of over 5 eV, but those between two metals on one substrate didn't: they were 0.44 eV off against 0.38, though 70% of those measured at 0.2 eV or more had the right sign. The works were compared with those of 62 pairs, mostly from liquid drops on ceramics or glass and then raised by 28% (the median by which the solid metals' calculated surface energies exceed their liquids' measured surface tensions), and were 0.76 J/m² too high on average, most of all on nitrides, SiC and diamond, and their differences were worse than predicting none (1.04 against 0.54 J/m²). The dipole is unchecked. Where two metals' barriers were calculated to differ by 0.65 eV or more, the measured difference was typically a third of that, so a ranking of metals is the calculation's, and may not hold in real contacts. The 25 electron barriers that were calculated at 0.6 eV or less, with 1.5 eV or more for holes, were 0.5 eV too low on average. About a fifth of the library was added after this comparison: most of its magnets, ordered alloys and semimetals, every crystal of over 24 atoms, and those with Pr, Nd or a noble gas. Eleven electron barriers with those metals, seven of them Cr's, were then 0.77 eV off, or 0.43 without Cr on BN, which was 2.2 eV too low. Three more were stopped unfinished.", "properties": {"electron barrier": {"bar": "missed, with an error in a change of substrate of 0.63 eV, against a bar of 0.40 and 1.31 for predicting no change", "least_change_taken_as_resolved": "0.65 eV"}, "hole barrier": {"bar": "missed, with an error in a change of substrate of 0.80 eV, against a bar of 0.40 and 1.71 for predicting no change", "least_change_taken_as_resolved": "0.8 eV"}}, "failed": {"a barrier's change between two metals on one substrate": "an error of 0.44 eV, against a bar of 0.40 and 0.38 for predicting no change", "work of separation": "an error in a change of 1.04 J/m², against a bar of 0.45 and 0.54 for predicting no change"}}, "known_limit": "Against measurements of liquid metals on crystals with a gap, this method's works of separation did worse than predicting no change. They are those of ideal, clean faces, and can be many times the measured ones, above all on diamond, SiC and nitrides.", "warnings": ["Nothing tests how far the two crystals would react in time, or whether this interface could be grown. Other faces, endings or oxygen contents can give very different values."], "caution": "Some of these results are doubtful; see the notes after them.", "substrate": {"formula": "Zn2V2O7", "space_group": "C2/m", "lattice_lengths_A": [6.448, 8.465, 4.968], "face": "(111)", "cells_in_the_ending": 1, "outer_planes_before_relaxing": "O, ZnVO at 0.5 Å, O at 0.8 Å, O at 1.1 Å", "on_the_relaxed_bare_face": "each element's outermost atom lies at a depth of 0.0 Å for O, 1.4 Å for V and 1.7 Å for Zn", "hse06_gap_eV": 3.45, "r2scan_rvv10_gap_without_spin_orbit_coupling_eV": 2.27, "spin_orbit_coupling_included": true, "bare_ionisation_energy_eV": 8.49, "bare_electron_affinity_eV": 5.03}, "film": {"formula": "Ta4N5", "space_group": "I4/m", "lattice_lengths_A": [6.849, 6.849, 4.263], "face": "(100)", "cells_in_the_ending": 1, "outer_planes_before_relaxing": "TaN, TaN at 0.8 Å, TaN at 1.4 Å, TaN at 2.1 Å", "on_the_relaxed_bare_face": "each element's outermost atom lies at a depth of 0.0 Å for N and 0.3 Å for Ta", "note": "The lattice lengths are the unstrained crystal's, and the bare levels the strained film's.", "bare_work_function_eV": 3.3}, "fit": "3 cells of Ta₄N₅(100) on 2 of Zn₂V₂O₇(111), with [011] along [11-2], in 82.6 Å² and 240 atoms; the film is strained by −1.3% and −4.5% in the plane and +2.4% along its normal", "values": {"electron_barrier_eV": 0.38, "hole_barrier_eV": 3.07, "work_of_separation_J_per_m2": 2.61, "shortest_distance_across_A": 1.94, "interface_dipole_eV": -2.12}, "standard_errors": {"work_of_separation_J_per_m2": 0.04, "electron_barrier_eV": 0.2, "hole_barrier_eV": 0.2, "interface_dipole_eV": 0.2, "shortest_distance_across_A": 0.03}, "definitions": {"electron_barrier_eV": "The substrate's conduction edge less the Fermi level.", "hole_barrier_eV": "The Fermi level less the substrate's valence edge.", "work_of_separation_J_per_m2": "The energy to part the interface into two relaxed slabs, with the film still strained.", "shortest_distance_across_A": "The shortest distance between an atom of the substrate and one of the film.", "interface_dipole_eV": "How far joining raises the film's levels against the substrate's, from where a common vacuum level puts them.", "standard_errors": "Rough allowances for tied endings, a field in a slab, charge in r²SCAN's bands or a semimetal's gap on the k-mesh. They aren't statistical, and leave out the method's own error."}, "search": ["the learned potential PET-MAD, with D3's dispersion, relaxed 64 placings of 4 pairs of endings, and has a work of separation of 2.28 J/m² for this one", "Zn₂V₂O₇ ends, before relaxing and in one cell of its face, in O, ZnVO at 0.5 Å, O at 0.8 Å, O at 1.1 Å", "Ta₄N₅ ends, before relaxing and in one cell of its face, in TaN, TaN at 0.8 Å, TaN at 1.4 Å, TaN at 2.1 Å"], "other_endings": ["in the same DFT with Zn₂V₂O₇ ending in O, ZnVO at 1.5 Å, O at 1.7 Å, O at 2.1 Å, which ranks 0.06 J/m² behind: electron barrier 0.35 eV, hole barrier 3.10 eV, dipole −2.11 eV and work of separation 2.53 J/m², with a bare ionisation energy of 8.51 eV for Zn₂V₂O₇ and Ta–O nearest across (its joined cell's furthest atom, of O, moved 2.37 Å; less sure, for charge in r²SCAN's own bands, a rearranged joined cell, a rearranged bare slab and a slab that may have changed form)", "in the same DFT with Ta₄N₅ ending in N, TaN at 0.7 Å, TaN at 1.4 Å, TaN at 2.0 Å, which ranks 0.90 J/m² behind: electron barrier 0.41 eV, hole barrier 3.05 eV, dipole −1.12 eV and work of separation 1.74 J/m², with a bare work function of 4.32 eV for Ta₄N₅ and N–V nearest across (its joined cell's furthest atom, of O, moved 1.69 Å; less sure, for charge in r²SCAN's own bands, a rearranged joined cell, a rearranged bare slab and the start of a reaction or of mixing)", "another pair of endings ties with the first, in this ranking or in the potential's alone, so its values could have come first"], "bonding": "shortest distance across 1.94 Å (Ta–O, the film's atom first); contacts within 1.17 times their covalent radii and 0.7 Å of both atoms' shortest: Ta–O 13.3 per nm² at 1.94–2.16 Å, N–Zn 2.4 per nm² at 2.08–2.15 Å, N–V 1.2 per nm² at 2.08 Å, Ta–V 4.8 per nm² at 2.62–2.76 Å", "structure": {"cell_A": [[-0.684, 7.763, 0.0], [-10.641, 0.0, 0.0], [0.0, 0.0, 46.08]], "symbols": "O O Zn V O O O V Zn O O O O Zn V O O O V Zn O O O O Zn V O O O V Zn O O O O Zn V O O O V Zn O O O O Zn V O O O V Zn O O O O Zn V O O O V Zn O O O O Zn V O O O V Zn O O O O Zn V O O O V Zn O O O O Zn V O O O V Zn O O O O Zn V O O O V Zn O O O O Zn V O O O V Zn O O O O Zn V O O O V Zn O O N N Ta N Ta Ta N Ta N N N Ta N Ta Ta N Ta N N N Ta N Ta Ta N Ta N N N Ta N Ta Ta N Ta N N N Ta N Ta Ta N Ta N N N Ta N Ta Ta N Ta N N N Ta N Ta Ta N Ta N N N Ta N Ta Ta N Ta N N N Ta N Ta Ta N Ta N N N Ta N Ta Ta N Ta N N N Ta N Ta Ta N Ta N N N Ta N Ta Ta N Ta N", "substrate_atoms": 132, "positions_from_the_learned_potential_A": [[-4.73, 5.95, 6.71], [-3.06, 1.52, 7.27], [-4.88, 7.74, 7.5], [-5.26, 4.72, 7.75], [-0.95, 5.54, 8.78], [-0.86, 3.29, 7.25], [-0.61, 0.61, 7.98], [-1.66, 1.91, 8.11], [-2.79, 5.83, 8.95], [-3.9, 4.2, 8.68], [-3.88, 7.36, 9.24], [-1.99, 2.22, 9.8], [-2.62, 5.2, 10.8], [-3.61, 3.33, 10.55], [-3.7, 0.02, 10.85], [-4.56, 1.49, 10.9], [-5.55, 6.61, 11.28], [-5.39, 3.88, 11.4], [-1.16, 5.14, 11.66], [-1.07, 1.88, 11.71], [-2.42, 0.0, 11.97], [-2.42, 3.3, 12.34], [-1.51, 5.58, 13.29], [-0.83, 1.11, 13.66], [-2.86, 7.06, 13.81], [-2.9, 3.78, 13.96], [-3.96, 5.1, 14.08], [-3.92, 2.43, 14.41], [-4.56, 7.52, 14.73], [-4.94, 1.08, 14.85], [-5.66, 5.56, 15.0], [-1.69, 3.75, 15.15], [-1.69, 7.04, 15.52], [-5.42, 1.56, 16.47], [-5.42, 4.85, 16.85], [-1.45, 3.04, 17.0], [-2.17, 7.52, 17.14], [-2.55, 1.08, 17.26], [-3.19, 6.17, 17.59], [-3.15, 3.5, 17.92], [-4.21, 4.82, 18.04], [-4.25, 1.54, 18.19], [-0.96, 7.49, 18.33], [-0.28, 3.02, 18.71], [-4.69, 5.3, 19.66], [-3.95, 0.74, 20.01], [-0.7, 6.72, 20.1], [-0.97, 3.52, 20.25], [-1.87, 4.99, 20.37], [-2.17, 2.39, 20.73], [-2.14, 7.62, 21.02], [-2.77, 0.79, 21.27], [-3.46, 5.24, 21.49], [-4.68, 3.64, 21.69], [-4.57, 6.88, 21.92], [-2.95, 1.09, 23.06], [-2.72, 5.04, 23.37], [-4.74, 2.92, 23.46], [-5.14, 7.53, 23.52], [-10.26, 0.74, 24.12], [-11.06, 5.6, 24.76], [-0.82, 2.7, 25.49], [-2.01, 4.41, 24.74], [-2.15, 1.24, 24.8], [-4.59, 7.69, 25.37], [-3.43, 2.94, 24.94], [-10.05, 5.95, 6.71], [-8.38, 1.52, 7.27], [-10.2, 7.74, 7.5], [-10.58, 4.72, 7.75], [-6.27, 5.54, 8.78], [-6.18, 3.29, 7.25], [-5.93, 0.61, 7.98], [-6.98, 1.91, 8.11], [-8.11, 5.83, 8.95], [-9.22, 4.2, 8.68], [-9.2, 7.36, 9.24], [-7.32, 2.22, 9.8], [-7.95, 5.2, 10.8], [-8.93, 3.33, 10.55], [-9.02, 0.02, 10.85], [-9.88, 1.49, 10.9], [-10.87, 6.61, 11.28], [-10.71, 3.88, 11.4], [-6.49, 5.14, 11.66], [-6.39, 1.88, 11.71], [-7.74, 0.0, 11.97], [-7.74, 3.3, 12.34], [-6.83, 5.58, 13.29], [-6.15, 1.11, 13.66], [-8.18, 7.06, 13.81], [-8.22, 3.78, 13.96], [-9.28, 5.1, 14.08], [-9.24, 2.43, 14.41], [-9.88, 7.52, 14.73], [-10.26, 1.08, 14.85], [-10.98, 5.56, 15.0], [-7.01, 3.75, 15.15], [-7.01, 7.04, 15.52], [-10.74, 1.56, 16.47], [-10.74, 4.85, 16.85], [-6.77, 3.04, 17.0], [-7.49, 7.52, 17.14], [-7.87, 1.08, 17.26], [-8.51, 6.17, 17.59], [-8.47, 3.5, 17.92], [-9.53, 4.82, 18.04], [-9.57, 1.54, 18.19], [-6.28, 7.49, 18.33], [-5.6, 3.02, 18.71], [-10.01, 5.3, 19.66], [-9.05, 0.8, 19.98], [-5.87, 6.88, 20.17], [-5.85, 3.53, 20.35], [-7.16, 4.5, 20.55], [-6.53, 1.91, 20.72], [-7.68, 7.02, 21.11], [-7.77, 0.8, 21.05], [-8.84, 5.31, 21.24], [-10.53, 3.33, 21.53], [-10.44, 6.52, 22.06], [-8.33, 1.44, 22.58], [-8.76, 4.41, 23.03], [-9.75, 2.61, 23.08], [-10.3, 6.87, 23.69], [-5.58, 1.05, 23.42], [-6.16, 6.14, 23.79], [-6.53, 3.47, 24.23], [-7.55, 5.1, 24.05], [-7.34, 1.21, 24.21], [-8.62, 6.94, 24.05], [-8.05, 5.12, 25.77], [-7.94, 5.06, 39.37], [-10.79, 5.29, 38.8], [-9.05, 6.49, 38.66], [-9.6, 0.31, 38.33], [-1.28, 6.75, 37.86], [-10.77, 1.82, 37.72], [-1.82, 0.58, 37.29], [-10.39, 4.76, 36.68], [-8.67, 5.99, 36.71], [-0.94, 6.3, 35.99], [-10.45, 1.41, 35.33], [-1.41, 0.04, 35.19], [-9.97, 4.22, 34.55], [-8.35, 5.57, 34.5], [-0.56, 5.83, 33.98], [-9.56, 7.15, 33.76], [-10.14, 1.0, 33.24], [-1.78, 7.39, 33.07], [-7.95, 5.06, 32.46], [-10.8, 5.32, 31.86], [-9.08, 6.53, 31.68], [-9.67, 0.41, 31.14], [-1.4, 6.91, 30.95], [-0.25, 1.97, 30.43], [-1.95, 0.73, 30.34], [-10.54, 4.94, 29.71], [-8.83, 6.2, 29.62], [-1.02, 6.42, 28.95], [-10.52, 1.52, 28.31], [-1.46, 0.16, 28.25], [-10.09, 4.41, 27.58], [-8.52, 5.81, 27.57], [-0.66, 6.02, 26.86], [-9.64, 7.31, 26.74], [-10.17, 1.11, 26.19], [-1.95, 7.62, 26.12], [-0.62, 2.47, 39.37], [-3.47, 2.7, 38.8], [-1.73, 3.9, 38.66], [-2.96, 5.48, 38.33], [-4.6, 4.16, 37.86], [-4.13, 7.0, 37.72], [-5.83, 5.75, 37.29], [-3.06, 2.17, 36.68], [-1.35, 3.4, 36.71], [-4.26, 3.72, 35.99], [-3.81, 6.59, 35.33], [-5.42, 5.22, 35.19], [-2.65, 1.64, 34.55], [-1.03, 2.98, 34.5], [-3.88, 3.24, 33.98], [-2.24, 4.56, 33.76], [-3.5, 6.17, 33.24], [-5.1, 4.8, 33.07], [-0.63, 2.47, 32.46], [-3.48, 2.73, 31.86], [-1.76, 3.94, 31.68], [-3.03, 5.58, 31.15], [-4.73, 4.31, 30.96], [-4.25, 7.13, 30.42], [-5.95, 5.93, 30.41], [-3.19, 2.35, 29.71], [-1.49, 3.59, 29.58], [-4.35, 3.79, 28.93], [-3.87, 6.66, 28.3], [-5.49, 5.3, 28.32], [-2.74, 1.77, 27.62], [-1.11, 3.15, 27.49], [-3.97, 3.3, 26.85], [-2.31, 4.65, 26.82], [-3.54, 6.21, 26.31], [-5.17, 4.91, 26.26], [-4.62, 7.64, 39.37], [-6.79, 0.12, 38.8], [-5.05, 1.31, 38.66], [-6.28, 2.9, 38.33], [-7.92, 1.57, 37.86], [-7.45, 4.41, 37.72], [-9.15, 3.16, 37.29], [-7.07, 7.35, 36.68], [-4.67, 0.81, 36.71], [-7.57, 1.13, 35.99], [-7.13, 4.0, 35.33], [-8.74, 2.63, 35.19], [-6.65, 6.81, 34.55], [-4.35, 0.39, 34.5], [-7.2, 0.66, 33.98], [-5.56, 1.98, 33.76], [-6.82, 3.58, 33.24], [-8.42, 2.21, 33.07], [-4.63, 7.65, 32.46], [-6.8, 0.14, 31.86], [-5.08, 1.36, 31.68], [-6.36, 2.99, 31.14], [-8.04, 1.73, 30.96], [-7.55, 4.57, 30.43], [-9.25, 3.32, 30.27], [-7.17, 7.51, 29.73], [-4.79, 0.99, 29.56], [-7.65, 1.29, 28.98], [-7.26, 4.16, 28.28], [-8.84, 2.76, 28.19], [-6.74, 6.94, 27.6], [-4.47, 0.53, 27.48], [-7.33, 0.79, 27.1], [-5.62, 1.97, 26.66], [-6.77, 3.55, 26.23], [-8.43, 2.24, 25.95]], "relaxed_positions_A": [[-4.73, 5.95, 6.71], [-3.06, 1.52, 7.27], [-4.88, 7.74, 7.5], [-5.26, 4.72, 7.75], [-0.95, 5.54, 8.78], [-0.86, 3.29, 7.25], [-0.61, 0.61, 7.98], [-1.66, 1.91, 8.11], [-2.79, 5.83, 8.95], [-3.9, 4.2, 8.68], [-3.88, 7.36, 9.24], [-1.99, 2.22, 9.8], [-2.62, 5.2, 10.8], [-3.61, 3.33, 10.55], [-3.7, 0.02, 10.85], [-4.56, 1.49, 10.9], [-5.55, 6.61, 11.28], [-5.39, 3.88, 11.4], [-1.16, 5.14, 11.66], [-1.07, 1.88, 11.71], [-2.42, 0.0, 11.97], [-2.42, 3.3, 12.34], [-1.51, 5.58, 13.29], [-0.83, 1.11, 13.66], [-2.86, 7.06, 13.81], [-2.9, 3.78, 13.96], [-3.96, 5.1, 14.08], [-3.92, 2.43, 14.41], [-4.56, 7.52, 14.73], [-4.94, 1.08, 14.85], [-5.66, 5.56, 15.0], [-1.69, 3.75, 15.15], [-1.69, 7.04, 15.52], [-5.42, 1.56, 16.47], [-5.42, 4.85, 16.85], [-1.45, 3.04, 17.0], [-2.17, 7.52, 17.14], [-2.55, 1.08, 17.26], [-3.19, 6.17, 17.59], [-3.15, 3.5, 17.92], [-4.21, 4.82, 18.04], [-4.25, 1.54, 18.19], [-0.96, 7.49, 18.33], [-0.28, 3.02, 18.71], [-4.69, 5.3, 19.66], [-3.86, 0.74, 19.99], [-0.61, 6.78, 20.14], [-0.96, 3.56, 20.27], [-1.83, 5.07, 20.47], [-2.16, 2.47, 20.72], [-1.96, 7.78, 21.1], [-2.69, 0.8, 21.31], [-3.51, 5.28, 21.37], [-4.57, 3.65, 21.69], [-4.44, 6.91, 21.92], [-2.85, 1.17, 23.11], [-2.95, 5.69, 24.21], [-4.49, 2.9, 23.45], [-5.0, 7.56, 23.55], [-10.19, 0.83, 24.13], [-10.88, 5.69, 24.75], [-0.63, 2.78, 25.53], [-1.75, 4.45, 25.03], [-2.03, 1.3, 24.86], [-4.54, 7.88, 25.5], [-3.25, 3.06, 24.96], [-10.05, 5.95, 6.71], [-8.38, 1.52, 7.27], [-10.2, 7.74, 7.5], [-10.58, 4.72, 7.75], [-6.27, 5.54, 8.78], [-6.18, 3.29, 7.25], [-5.93, 0.61, 7.98], [-6.98, 1.91, 8.11], [-8.11, 5.83, 8.95], [-9.22, 4.2, 8.68], [-9.2, 7.36, 9.24], [-7.32, 2.22, 9.8], [-7.95, 5.2, 10.8], [-8.93, 3.33, 10.55], [-9.02, 0.02, 10.85], [-9.88, 1.49, 10.9], [-10.87, 6.61, 11.28], [-10.71, 3.88, 11.4], [-6.49, 5.14, 11.66], [-6.39, 1.88, 11.71], [-7.74, 0.0, 11.97], [-7.74, 3.3, 12.34], [-6.83, 5.58, 13.29], [-6.15, 1.11, 13.66], [-8.18, 7.06, 13.81], [-8.22, 3.78, 13.96], [-9.28, 5.1, 14.08], [-9.24, 2.43, 14.41], [-9.88, 7.52, 14.73], [-10.26, 1.08, 14.85], [-10.98, 5.56, 15.0], [-7.01, 3.75, 15.15], [-7.01, 7.04, 15.52], [-10.74, 1.56, 16.47], [-10.74, 4.85, 16.85], [-6.77, 3.04, 17.0], [-7.49, 7.52, 17.14], [-7.87, 1.08, 17.26], [-8.51, 6.17, 17.59], [-8.47, 3.5, 17.92], [-9.53, 4.82, 18.04], [-9.57, 1.54, 18.19], [-6.28, 7.49, 18.33], [-5.6, 3.02, 18.71], [-10.01, 5.3, 19.66], [-8.98, 0.72, 19.91], [-5.79, 6.94, 20.17], [-5.83, 3.46, 20.39], [-7.18, 4.36, 20.62], [-6.43, 1.81, 20.77], [-7.61, 6.9, 21.04], [-7.69, 0.67, 21.0], [-8.89, 5.09, 21.31], [-10.46, 3.35, 21.51], [-10.34, 6.44, 22.05], [-8.32, 1.22, 22.53], [-8.63, 4.2, 23.11], [-9.72, 2.51, 23.04], [-10.16, 6.97, 23.63], [-5.49, 1.04, 23.48], [-6.0, 6.13, 23.79], [-6.26, 3.51, 24.18], [-7.44, 5.15, 24.0], [-7.21, 1.76, 24.01], [-8.54, 6.85, 23.97], [-7.96, 5.31, 25.76], [-7.85, 5.24, 39.32], [-10.7, 5.48, 38.75], [-8.96, 6.67, 38.62], [-9.51, 0.49, 38.28], [-1.19, 6.93, 37.82], [-10.68, 2.0, 37.67], [-1.74, 0.76, 37.25], [-10.3, 4.94, 36.64], [-8.59, 6.17, 36.66], [-0.85, 6.49, 35.95], [-10.36, 1.6, 35.29], [-1.33, 0.23, 35.14], [-9.88, 4.41, 34.51], [-8.26, 5.75, 34.46], [-0.48, 6.01, 33.93], [-9.47, 7.33, 33.72], [-10.05, 1.18, 33.19], [-1.69, 7.57, 33.03], [-7.86, 5.24, 32.42], [-10.71, 5.5, 31.81], [-8.99, 6.72, 31.64], [-9.57, 0.57, 31.1], [-1.28, 7.1, 30.9], [-0.15, 2.13, 30.41], [-1.87, 0.91, 30.3], [-10.43, 5.11, 29.67], [-8.71, 6.33, 29.57], [-0.89, 6.58, 28.89], [-10.47, 1.72, 28.22], [-1.38, 0.28, 28.26], [-9.95, 4.51, 27.57], [-8.4, 5.93, 27.54], [-0.54, 6.07, 26.77], [-9.54, 7.45, 26.77], [-9.98, 1.22, 26.19], [-1.82, 7.72, 26.16], [-0.53, 2.65, 39.32], [-3.38, 2.89, 38.75], [-1.64, 4.08, 38.62], [-2.88, 5.67, 38.28], [-4.51, 4.34, 37.82], [-4.04, 7.18, 37.67], [-5.74, 5.94, 37.25], [-2.98, 2.36, 36.64], [-1.26, 3.59, 36.66], [-4.17, 3.9, 35.95], [-3.73, 6.77, 35.29], [-5.33, 5.4, 35.14], [-2.56, 1.82, 34.51], [-0.94, 3.16, 34.46], [-3.8, 3.43, 33.93], [-2.15, 4.75, 33.72], [-3.41, 6.35, 33.19], [-5.01, 4.99, 33.03], [-0.54, 2.66, 32.42], [-3.39, 2.91, 31.81], [-1.67, 4.13, 31.64], [-2.92, 5.76, 31.11], [-4.64, 4.5, 30.92], [-4.15, 7.29, 30.4], [-5.86, 6.11, 30.38], [-3.09, 2.52, 29.68], [-1.37, 3.74, 29.55], [-4.25, 3.97, 28.91], [-3.82, 6.89, 28.2], [-5.39, 5.47, 28.32], [-2.61, 1.91, 27.6], [-1.06, 3.38, 27.48], [-3.85, 3.47, 26.86], [-2.28, 4.88, 26.99], [-3.4, 6.23, 26.02], [-5.07, 5.08, 26.23], [-4.54, 7.83, 39.32], [-6.7, 0.3, 38.75], [-4.96, 1.49, 38.62], [-6.19, 3.08, 38.28], [-7.83, 1.76, 37.82], [-7.36, 4.59, 37.67], [-9.06, 3.35, 37.25], [-6.98, 7.53, 36.64], [-4.58, 1.0, 36.66], [-7.49, 1.31, 35.95], [-7.05, 4.18, 35.29], [-8.65, 2.82, 35.14], [-6.56, 7.0, 34.51], [-4.26, 0.57, 34.46], [-7.11, 0.84, 33.93], [-5.47, 2.16, 33.72], [-6.73, 3.77, 33.19], [-8.33, 2.4, 33.03], [-4.54, 7.83, 32.42], [-6.71, 0.32, 31.81], [-4.99, 1.54, 31.64], [-6.26, 3.14, 31.11], [-7.98, 1.92, 30.96], [-7.42, 4.74, 30.42], [-9.15, 3.49, 30.24], [-7.06, 7.65, 29.69], [-4.69, 1.15, 29.52], [-7.56, 1.41, 29.0], [-7.13, 4.29, 28.27], [-8.71, 2.91, 28.21], [-6.64, 7.11, 27.61], [-4.38, 0.74, 27.5], [-7.23, 0.97, 27.07], [-5.53, 2.18, 26.73], [-6.66, 3.78, 26.15], [-8.26, 2.32, 25.8]], "largest_force_eV_per_A": 0.094}, "notes_on_the_results": {"warnings": ["The Fermi level has reached r²SCAN's own conduction band, whose carriers hold it back, so the barriers are less sure. The edges are read just behind the relaxed atoms.", "The joined cell has rearranged, moving an atom of O in Zn₂V₂O₇ by 2.8 Å, and another search could end elsewhere.", "The crystals have begun to react or mix, and the values include that. These atoms have lost at least half of their shortest bonds to their own crystal, and are bonded to the other: 1 O of Zn₂V₂O₇ (from Zn to Ta).", "Alone, the slab of Zn₂V₂O₇ has rearranged, moving an atom of O by 1.8 Å. Its bare levels are that slab's, and the work is measured against it."]}, "run_times": ["structure search with the learned potential PET-MAD and D3 (240 atoms): 1,387 s on 16 vCPUs (AMD EPYC).", "r²SCAN+rVV10 potentials and edges of a bulk crystal in our DFT code (11 atoms): 6 s on 16 vCPUs (AMD EPYC).", "HSE06 band edges of a bulk crystal in our DFT code (11 atoms): 8 s on 16 vCPUs (AMD EPYC).", "r²SCAN+rVV10 relaxation of a slab in our DFT code, 7 runs (108 to 240 atoms): 102 to 2,695 s each on 16 vCPUs (AMD EPYC).", "r²SCAN+rVV10 single point of a slab in our DFT code, 3 runs (240 atoms): 301 to 511 s each on 60 vCPUs (AMD EPYC, Intel Xeon).", "r²SCAN+rVV10 single point of a slab in our DFT code, 4 runs (108 to 132 atoms): 129 to 217 s each on 16 vCPUs (AMD EPYC)."]}